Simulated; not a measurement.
{"material": "Pm-3n Nb₃Te(111) on R-3m RbPrSe₂(0001)", "family": "metals on semiconductors and insulators", "design": {"substrate": "RbPrSe2", "film": "Nb3Te", "fit": 1}, "method": "One abrupt interface between two stoichiometric slabs in vacuum, at 0 K, with the film strained to the substrate. Indices are on the axes of each space group's standard setting. Each crystal was relaxed beforehand in r²SCAN+rVV10 in VASP. The learned potential PET-MAD ranked its faces and endings, and with D3 chose the arrangement, and but for magnetic metals and some other magnets set the film's thinning and inner displacements and each slab's far face, which DFT holds as they are. r²SCAN+rVV10 in our DFT code (PAW, 480 eV, dipole correction) relaxed up to 6 Å on each side of the interface, and the same atoms of each slab alone, for up to three pairs of endings. The values are those of the pair with the highest work of separation less the cost of its two cuts, which is the potential's less what the bare slabs gain in DFT. Band edges are those of the unstrained bulk crystals in HSE06, plus any spin–orbit shift from r²SCAN in VASP, lined up by the atoms' potentials in each slab's middle, and followed to the interface along any field there.", "check_against_measurements": {"summary": "The barriers were compared with published measurements on 249 pairs, whatever face was measured and with a pair's two barriers related by its measured gap, and were 0.45 eV off for electrons and 0.53 for holes (root mean square), with the largest misses on wide gaps. Their differences between two substrates under one metal beat predicting none, though for electrons only narrowly without the gaps of over 5 eV, but those between two metals on one substrate didn't: they were 0.44 eV off against 0.38, though 70% of those measured at 0.2 eV or more had the right sign. The works were compared with those of 62 pairs, mostly from liquid drops on ceramics or glass and then raised by 28% (the median by which the solid metals' calculated surface energies exceed their liquids' measured surface tensions), and were 0.76 J/m² too high on average, most of all on nitrides, SiC and diamond, and their differences were worse than predicting none (1.04 against 0.54 J/m²). The dipole is unchecked. Where two metals' barriers were calculated to differ by 0.65 eV or more, the measured difference was typically a third of that, so a ranking of metals is the calculation's, and may not hold in real contacts. The 25 electron barriers that were calculated at 0.6 eV or less, with 1.5 eV or more for holes, were 0.5 eV too low on average. About a fifth of the library was added after this comparison: most of its magnets, ordered alloys and semimetals, every crystal of over 24 atoms, and those with Pr, Nd or a noble gas. Eleven electron barriers with those metals, seven of them Cr's, were then 0.77 eV off, or 0.43 without Cr on BN, which was 2.2 eV too low. Three more were stopped unfinished.", "properties": {"electron barrier": {"bar": "missed, with an error in a change of substrate of 0.63 eV, against a bar of 0.40 and 1.31 for predicting no change", "least_change_taken_as_resolved": "0.65 eV"}, "hole barrier": {"bar": "missed, with an error in a change of substrate of 0.80 eV, against a bar of 0.40 and 1.71 for predicting no change", "least_change_taken_as_resolved": "0.8 eV"}}, "failed": {"a barrier's change between two metals on one substrate": "an error of 0.44 eV, against a bar of 0.40 and 0.38 for predicting no change", "work of separation": "an error in a change of 1.04 J/m², against a bar of 0.45 and 0.54 for predicting no change"}}, "known_limit": "Against measurements of liquid metals on crystals with a gap, this method's works of separation did worse than predicting no change. They are those of ideal, clean faces, and can be many times the measured ones, above all on diamond, SiC and nitrides.", "warnings": ["The 4f electrons of Pr are held in the core, as for a trivalent atom, by pslibrary's PAW files with an added f projector that was set by agreement with VASP.", "In real RbPrSe₂, 4f levels can lie inside this gap, which may then be narrower, and neither code has them.", "Nothing tests how far the two crystals would react in time, or whether this interface could be grown. Other faces, endings or oxygen contents can give very different values."], "caution": "Some of these results are doubtful; see the notes after them.", "substrate": {"formula": "RbPrSe2", "space_group": "R-3m", "lattice_lengths_A": [4.378, 4.378, 23.768], "face": "(0001)", "cells_in_the_ending": 2, "outer_planes_before_relaxing": "Rb, Se₂ at 2.3 Å", "on_the_relaxed_bare_face": "each element's outermost atom lies at a depth of 0.0 Å for Rb, 2.0 Å for Se and 3.6 Å for Pr", "hse06_gap_eV": 2.51, "r2scan_rvv10_gap_without_spin_orbit_coupling_eV": 2.19, "spin_orbit_coupling_included": true, "bare_ionisation_energy_eV": 2.3, "bare_electron_affinity_eV": -0.22}, "film": {"formula": "Nb3Te", "space_group": "Pm-3n", "lattice_lengths_A": [5.254, 5.254, 5.254], "face": "(111)", "cells_in_the_ending": 1, "outer_planes_before_relaxing": "Nb₃, Te at 0.8 Å, Nb₃ at 1.5 Å, Te at 2.3 Å", "on_the_relaxed_bare_face": "each element's outermost atom lies at a depth of 0.0 Å for Nb and 0.4 Å for Te", "note": "The lattice lengths are the unstrained crystal's, and the bare levels the strained film's.", "bare_work_function_eV": 3.59}, "fit": "2 cells of Nb₃Te(111) on 6 of RbPrSe₂(0001), with [10-1] along [1-100], in 99.6 Å² and 136 atoms; the film is strained by +2.1% and +2.1% in the plane and −1.4% along its normal", "values": {"electron_barrier_eV": 2.18, "hole_barrier_eV": 0.34, "work_of_separation_J_per_m2": 0.27, "shortest_distance_across_A": 3.52, "interface_dipole_eV": 1.63}, "standard_errors": {"work_of_separation_J_per_m2": 0.01, "electron_barrier_eV": 0.1, "hole_barrier_eV": 0.1, "interface_dipole_eV": 0.01, "shortest_distance_across_A": 0.01}, "definitions": {"electron_barrier_eV": "The substrate's conduction edge less the Fermi level.", "hole_barrier_eV": "The Fermi level less the substrate's valence edge.", "work_of_separation_J_per_m2": "The energy to part the interface into two relaxed slabs, with the film still strained.", "shortest_distance_across_A": "The shortest distance between an atom of the substrate and one of the film.", "interface_dipole_eV": "How far joining raises the film's levels against the substrate's, from where a common vacuum level puts them.", "standard_errors": "Rough allowances for tied endings, a field in a slab, charge in r²SCAN's bands or a semimetal's gap on the k-mesh. They aren't statistical, and leave out the method's own error."}, "search": ["the learned potential PET-MAD, with D3's dispersion, relaxed 32 placings of 2 pairs of endings, and has a work of separation of 0.33 J/m² for this one", "RbPrSe₂(0001) is made neutral by a partly filled outer plane, and ends, before relaxing and in 2 cells of its face, in Rb, Se₂ at 2.3 Å", "Nb₃Te ends, before relaxing and in one cell of its face, in Nb₃, Te at 0.8 Å, Nb₃ at 1.5 Å, Te at 2.3 Å", "the potential has no spin, and was given La in place of Pr"], "other_endings": ["in the same DFT with Nb₃Te ending in Te, Nb₃ at 0.8 Å, Te at 1.5 Å, Nb₃ at 2.3 Å, which ranks 0.02 J/m² behind: electron barrier 2.38 eV, hole barrier 0.13 eV, dipole +1.61 eV and work of separation 0.25 J/m², with a bare work function of 3.77 eV for Nb₃Te and Te–Rb nearest across (its joined cell's furthest atom, of Rb, moved 0.43 Å; less sure, for charge in r²SCAN's own bands)", "another pair of endings ties with the first, in this ranking or in the potential's alone, so its values could have come first"], "bonding": "shortest distance across 3.52 Å (Nb–Rb, the film's atom first); contacts within 1.17 times their covalent radii and 0.7 Å of both atoms' shortest: Nb–Rb 11.0 per nm² at 3.52–4.22 Å, Te–Rb 2.0 per nm² at 3.92–4.16 Å", "structure": {"cell_A": [[-6.567, -3.791, 0.0], [6.567, -11.374, 0.0], [0.0, 0.0, 50.4]], "symbols": "Rb Se Se Pr Pr Se Se Rb Rb Se Se Pr Pr Se Se Rb Rb Se Se Pr Pr Se Se Rb Rb Se Se Pr Pr Se Se Rb Rb Se Se Pr Pr Se Se Rb Rb Se Se Pr Pr Se Se Rb Rb Se Se Pr Pr Se Se Rb Rb Se Se Pr Pr Se Se Rb Rb Se Se Pr Pr Se Se Rb Te Nb Nb Nb Te Nb Nb Nb Te Nb Nb Nb Te Nb Nb Nb Te Nb Nb Nb Te Nb Nb Nb Te Nb Nb Nb Te Nb Nb Nb Te Nb Nb Nb Te Nb Nb Nb Te Nb Nb Nb Te Nb Nb Nb Te Nb Nb Nb Te Nb Nb Nb Te Nb Nb Nb Te Nb Nb Nb", "substrate_atoms": 72, "positions_from_the_learned_potential_A": [[-0.03, -7.6, 6.78], [-2.19, -8.85, 8.84], [-0.01, -5.06, 8.8], [2.21, -6.31, 10.44], [-2.21, -6.33, 10.47], [0.0, -7.58, 12.1], [-4.38, -7.58, 12.1], [0.0, -5.06, 14.44], [-2.19, -8.85, 14.44], [-2.19, -6.32, 16.77], [2.19, -6.32, 16.77], [-4.38, -7.58, 18.4], [0.0, -7.58, 18.4], [0.0, -5.06, 20.02], [-2.19, -8.85, 20.02], [2.19, -6.32, 22.36], [-2.19, -6.32, 22.36], [0.02, -7.58, 24.62], [-4.37, -7.55, 24.61], [-2.19, -8.84, 26.25], [0.03, -5.03, 26.25], [2.24, -6.28, 27.82], [-2.16, -6.35, 27.87], [0.18, -7.45, 29.86], [-2.22, -3.81, 6.78], [-4.38, -5.06, 8.84], [4.37, -12.64, 8.8], [0.02, -2.52, 10.44], [2.17, -13.91, 10.47], [-2.19, -3.79, 12.1], [-6.57, -3.79, 12.1], [-2.19, -1.26, 14.44], [-4.38, -5.06, 14.44], [-4.38, -2.53, 16.77], [0.0, -2.53, 16.77], [-6.57, -3.79, 18.4], [-2.19, -3.79, 18.4], [-2.19, -1.26, 20.02], [-4.38, -5.06, 20.02], [0.0, -2.53, 22.36], [-4.38, -2.53, 22.36], [-2.21, -3.78, 24.66], [6.56, -11.36, 24.67], [-4.4, -5.07, 26.32], [4.38, -12.62, 26.34], [0.02, -2.54, 27.91], [-4.39, -2.55, 27.93], [-2.14, -3.89, 29.9], [2.16, -11.39, 6.78], [-0.0, -12.64, 8.84], [2.18, -8.85, 8.8], [4.39, -10.1, 10.44], [-0.02, -10.12, 10.47], [2.19, -11.37, 12.1], [-2.19, -11.37, 12.1], [2.19, -8.85, 14.44], [0.0, -12.64, 14.44], [0.0, -10.11, 16.77], [4.38, -10.11, 16.77], [-2.19, -11.37, 18.4], [2.19, -11.37, 18.4], [2.19, -8.85, 20.02], [0.0, -12.64, 20.02], [4.38, -10.11, 22.36], [0.0, -10.11, 22.36], [2.17, -11.4, 24.68], [-2.17, -11.39, 24.63], [-0.04, -12.66, 26.36], [2.22, -8.84, 26.28], [4.33, -10.12, 27.99], [-0.04, -10.06, 27.88], [1.91, -11.42, 29.98], [-1.91, -1.11, 43.62], [0.37, -14.21, 42.73], [1.72, -3.96, 42.73], [-1.25, -4.13, 42.73], [-4.1, -4.9, 42.32], [4.76, -10.52, 41.41], [2.89, -13.38, 41.41], [-0.26, -2.19, 41.41], [0.28, -4.91, 40.48], [-4.11, -6.8, 39.98], [-2.46, -3.97, 39.98], [-5.73, -3.95, 39.98], [-1.91, -1.11, 39.2], [0.28, -2.97, 38.43], [-1.4, -5.87, 38.43], [1.95, -13.46, 38.43], [-4.1, -4.91, 37.69], [-1.92, -3.05, 36.97], [-0.22, -0.15, 36.97], [2.98, -11.51, 36.97], [0.27, -4.91, 36.19], [-4.09, -3.0, 35.41], [0.83, -2.06, 35.39], [-2.47, -5.86, 35.39], [-1.89, -1.1, 34.96], [0.15, -14.42, 33.97], [2.03, -4.07, 33.96], [-1.34, -3.8, 33.98], [-4.13, -4.89, 33.06], [4.52, -10.82, 32.67], [-3.3, -2.1, 32.77], [-0.39, -1.78, 32.66], [-1.91, -8.7, 43.62], [0.37, -6.62, 42.73], [1.72, -11.55, 42.73], [-1.25, -11.71, 42.73], [2.47, -8.69, 42.32], [-1.8, -6.73, 41.41], [2.89, -5.8, 41.41], [-0.26, -9.78, 41.41], [0.28, -12.49, 40.48], [2.46, -10.59, 39.98], [4.11, -7.76, 39.98], [0.83, -7.74, 39.98], [-1.91, -8.7, 39.2], [0.28, -10.55, 38.43], [5.17, -9.66, 38.43], [1.95, -5.88, 38.43], [2.47, -8.7, 37.69], [-1.93, -10.64, 36.97], [-0.23, -7.73, 36.97], [-3.6, -7.72, 36.96], [0.27, -12.49, 36.2], [2.46, -6.81, 35.38], [0.82, -9.64, 35.39], [4.1, -9.64, 35.39], [-1.93, -8.71, 34.97], [0.13, -6.86, 33.98], [2.04, -11.61, 34.0], [-1.34, -11.42, 33.98], [2.49, -8.7, 33.01], [-2.14, -7.02, 32.74], [3.33, -5.88, 32.64], [-0.37, -9.42, 32.76]], "relaxed_positions_A": [[-0.03, -7.6, 6.78], [-2.19, -8.85, 8.84], [-0.01, -5.06, 8.8], [2.21, -6.31, 10.44], [-2.21, -6.33, 10.47], [0.0, -7.58, 12.1], [-4.38, -7.58, 12.1], [0.0, -5.06, 14.44], [-2.19, -8.85, 14.44], [-2.19, -6.32, 16.77], [2.19, -6.32, 16.77], [-4.38, -7.58, 18.4], [0.0, -7.58, 18.4], [0.0, -5.06, 20.02], [-2.19, -8.85, 20.02], [2.19, -6.32, 22.36], [-2.19, -6.32, 22.36], [0.03, -7.57, 24.67], [-4.37, -7.56, 24.65], [-2.18, -8.84, 26.26], [0.04, -5.03, 26.27], [2.26, -6.27, 27.87], [-2.17, -6.35, 27.89], [0.17, -7.42, 29.83], [-2.22, -3.81, 6.78], [-4.38, -5.06, 8.84], [4.37, -12.64, 8.8], [0.02, -2.52, 10.44], [2.17, -13.91, 10.47], [-2.19, -3.79, 12.1], [-6.57, -3.79, 12.1], [-2.19, -1.26, 14.44], [-4.38, -5.06, 14.44], [-4.38, -2.53, 16.77], [0.0, -2.53, 16.77], [-6.57, -3.79, 18.4], [-2.19, -3.79, 18.4], [-2.19, -1.26, 20.02], [-4.38, -5.06, 20.02], [0.0, -2.53, 22.36], [-4.38, -2.53, 22.36], [-2.19, -3.78, 24.71], [6.56, -11.36, 24.72], [-4.39, -5.07, 26.32], [4.39, -12.62, 26.37], [0.04, -2.53, 27.95], [-4.38, -2.57, 27.95], [-2.13, -3.9, 29.87], [2.16, -11.39, 6.78], [-0.0, -12.64, 8.84], [2.18, -8.85, 8.8], [4.39, -10.1, 10.44], [-0.02, -10.12, 10.47], [2.19, -11.37, 12.1], [-2.19, -11.37, 12.1], [2.19, -8.85, 14.44], [0.0, -12.64, 14.44], [0.0, -10.11, 16.77], [4.38, -10.11, 16.77], [-2.19, -11.37, 18.4], [2.19, -11.37, 18.4], [2.19, -8.85, 20.02], [0.0, -12.64, 20.02], [4.38, -10.11, 22.36], [0.0, -10.11, 22.36], [2.17, -11.39, 24.74], [-2.16, -11.4, 24.68], [-0.04, -12.66, 26.37], [2.23, -8.84, 26.32], [4.34, -10.12, 28.05], [-0.04, -10.06, 27.91], [1.89, -11.48, 29.95], [-1.92, -1.12, 43.62], [0.37, -14.21, 42.73], [1.71, -3.97, 42.73], [-1.26, -4.13, 42.73], [-4.11, -4.91, 42.32], [4.76, -10.52, 41.41], [2.89, -13.38, 41.41], [-0.27, -2.2, 41.41], [0.27, -4.91, 40.48], [-4.12, -6.8, 39.98], [-2.46, -3.97, 39.98], [-5.74, -3.95, 39.98], [-1.92, -1.12, 39.2], [0.28, -2.97, 38.43], [-1.41, -5.87, 38.43], [1.94, -13.46, 38.43], [-4.11, -4.91, 37.7], [-1.93, -3.05, 36.98], [-0.24, -0.16, 36.98], [2.98, -11.51, 36.97], [0.26, -4.92, 36.18], [-4.12, -3.0, 35.4], [0.81, -2.1, 35.4], [-2.46, -5.85, 35.39], [-1.9, -1.1, 34.91], [0.16, -14.37, 33.95], [1.97, -4.08, 33.94], [-1.35, -3.83, 33.95], [-4.15, -4.91, 33.08], [4.48, -10.82, 32.62], [-3.3, -2.15, 32.72], [-0.4, -1.72, 32.6], [-1.92, -8.7, 43.62], [0.37, -6.63, 42.73], [1.71, -11.55, 42.73], [-1.26, -11.71, 42.73], [2.46, -8.7, 42.32], [-1.81, -6.73, 41.41], [2.89, -5.8, 41.41], [-0.27, -9.78, 41.41], [0.27, -12.49, 40.48], [2.45, -10.59, 39.98], [4.1, -7.76, 39.98], [0.83, -7.74, 39.98], [-1.92, -8.7, 39.2], [0.28, -10.56, 38.43], [5.16, -9.66, 38.43], [1.94, -5.88, 38.43], [2.46, -8.7, 37.7], [-1.94, -10.64, 36.97], [-0.24, -7.74, 36.97], [-3.6, -7.72, 36.97], [0.27, -12.49, 36.19], [2.43, -6.8, 35.38], [0.82, -9.67, 35.4], [4.12, -9.63, 35.39], [-1.93, -8.71, 34.92], [0.13, -6.83, 33.94], [1.99, -11.63, 33.97], [-1.32, -11.43, 33.96], [2.48, -8.67, 33.05], [-2.2, -7.05, 32.68], [3.37, -5.9, 32.58], [-0.34, -9.38, 32.71]], "largest_force_eV_per_A": 0.032}, "notes_on_the_results": {"warnings": ["RbPrSe₂'s bare levels, and so the dipole, are those of its partly filled plane, and may be far from a real surface's. So may the line-up, where the crystals hardly bond."]}, "run_times": ["structure search with the learned potential PET-MAD and D3 (136 atoms): 254 s on 16 vCPUs (AMD EPYC).", "r²SCAN+rVV10 potentials and edges of a bulk crystal in our DFT code (4 atoms): 6 s on 16 vCPUs (AMD EPYC).", "HSE06 band edges of a bulk crystal in our DFT code (4 atoms): 21 s on 16 vCPUs (AMD EPYC).", "r²SCAN+rVV10 relaxation of a slab in our DFT code, 5 runs (64 to 136 atoms): 74 to 813 s each on 16 vCPUs (AMD EPYC, Intel Xeon).", "r²SCAN+rVV10 single point of a slab in our DFT code, 2 runs (136 atoms): 762 to 765 s each on 60 vCPUs (Intel Xeon).", "r²SCAN+rVV10 single point of a slab in our DFT code, 3 runs (64 to 72 atoms): 104 to 142 s each on 16 vCPUs (Intel Xeon)."]}